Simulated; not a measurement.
{"property": "binding of a point defect to a dislocation", "host": "Mo", "host_structure": "bcc", "dislocation": "1/2⟨111⟩ 71° mixed dislocation", "burgers_vector": "1/2⟨111⟩, 2.71 Å long", "line": "⟨111⟩", "glide_plane": "{110}", "defect": "Os in place of Mo", "series": ["Substitutes for Mo, and its vacancy, at the 1/2⟨111⟩ 71° mixed dislocation in Mo, by defect", "Os in place of Mo at the dislocations of Mo, by dislocation", "Substitutional Os at the 1/2⟨111⟩ 71° mixed dislocation in bcc elements, by host"], "definition": "The defect's energy in the perfect crystal less that at its best place found at the core, each over the same cell without it, so that a positive value means attraction. The defect is defined by the atoms added and removed, and may take any shape.", "cell": "A periodic cell of 609 atoms, 8.1 Å long along the line, has two straight dislocations of opposite sign. Each lies 22 Å from the nearest other, and the cell was strained to cancel its mean normal stresses across the line, which leaves shear stresses of up to 0.6 GPa. One dislocation takes the defect.", "method": "Plane-wave PAW DFT in our DFT code, at 0 K, with no vibrations or spin–orbit coupling. Every run has a cutoff of 330 eV (the middle of its fade, and below the program's default for many elements) and Gaussian smearing of 0.25 eV. PBEsol relaxed the structures, at its own lattice. The values in r²SCAN and RPBE are single points on those, scaled to each one's own volume. Each supercell's energy follows our DFT code's search for lower electronic states, magnetic ones included. The reference is a perfect supercell of 216 atoms with the same length along the line. Forces are under 0.02 eV/Å, with the atoms over 11 Å across the line from the defect held, on a 1×1×2 k-mesh that is shifted by a quarter step. Half-shifted meshes of 2×2×8 and 3×3×8 in the two cells, run from the same moments with no new search, change PBEsol's binding by -0.08 eV, which is added to each method's value. They also decide between places within 0.08 eV.", "search": "At the core the learned potential PET-MAD made 33 relaxations, from unlike sites and from random leaps. DFT relaxed 6 structures: the lowest of those and some sites picked for their strain or bonding. The perfect crystal was searched likewise, with 1 in DFT.", "known_errors": "This kind of calculation narrowly missed its check against measurements. r²SCAN gave 9 of 13 bindings within a factor of 1.5 (median error 18%), while H in Al, N in Fe, O in Ta and Ag in Al were 36 to 70% too weak. Differences between like cases had 13 of 16 signs right, but a median error of 53%, where 50% was allowed. That covers only the hosts Al, Fe, Ni, Cu, Ag, Ta and W. In a test with embedded-atom potentials, this cell bound a vacancy 9% more strongly in W and 9% more strongly in Fe than a cell over twice as wide. In 5 DFT repeats, a line at least half as long again changed the binding by 0.015 eV (3%) on average. In 11 random cases, a search twice as wide and from another seed changed none by over 0.03 eV (3%). On nine bindings in Al, Cu, Mo and W, eight of them in smaller cells, r²SCAN in VASP differed by 0.012 eV (2%) on average, and by at most 0.035 eV (9%). On 27 in Al, Nb and Ta it differed by 0.029 eV (4%) on average, and most for Fe, whose moments differed too: by 0.12 eV (14%) in Ta, and by 0.23 eV in Nb, where our DFT code found no binding. In 58 tests of r²SCAN, PBEsol and RPBE on small cells, these settings gave forces within 0.5% of those at 600 eV with the default cores.", "binding_energy_eV": {"PBEsol": 0.62, "r²SCAN": 0.62, "RPBE": 0.6}, "agreement": "All find attraction. They span 0.02 eV, or 3% of their mean size.", "by_place": {"about": "PBEsol's binding at each unlike place that it relaxed, on the relaxations' mesh, plus the finer meshes' change of the best place's binding. So the other rows can be 0.1 eV off.", "columns": ["x from the core's middle (Å)", "y", "the clean site's volume (% over the crystal's)", "nearest atoms", "binding (eV)"], "rows": [[-1.2, -0.6, -3.4, "12 Mo at 2.46–3.06 Å", 0.62], [1.2, -0.5, -3.1, "12 Mo at 2.46–3.06 Å", 0.6], [-3.5, -0.4, -1.3, "12 Mo at 2.51–3.10 Å", 0.27], [-1.4, 2.0, 12.4, "12 Mo at 2.63–3.27 Å", 0.16], [0.0, -2.8, -4.9, "14 Mo at 2.60–3.08 Å", 0.14], [-18.5, 0.2, 0.0, "14 Mo at 2.71–3.11 Å", -0.03, "between the dislocations"]]}, "structures_in_PBEsol": {"about": "Of the main states. Atoms are given in Å from the guest, with z along the line, and at the core y normal to {110}. The crystal's nearest neighbours are 2.71 Å apart. A Löwdin charge depends on its basis, and suits only a comparison of the two places.", "clean_core": {"atoms_unlike_the_crystal's_by_common_neighbour_analysis_in_2.71_ang_of_line": {"other": 4}}, "at_the_core": {"ang_from_the_core's_middle": 1.3, "side": "the extra half-plane's (compressed)", "clean_site's_Voronoi_volume_percent_over_the_crystal's": -3.4, "nearest_atoms": "12 Mo at 2.46–3.06 Å", "ang_off_its_site": 0.07, "host_atoms_that_moved_over_0.3_bonds": 0, "Lowdin_charge_e": 0.19, "moment_added_to_the_cell_muB": 0.0, "atoms": ["Os 0.00 0.00 0.00", "Mo 2.31 0.11 0.86", "Mo -2.33 0.23 -0.84", "Mo -1.25 -2.13 0.95", "Mo 1.20 -2.20 -0.93", "Mo 0.02 0.03 -2.71", "Mo 0.03 0.05 2.71", "Mo -0.25 2.43 1.23", "Mo -0.31 2.40 -1.47", "Mo 2.29 0.08 -1.83", "Mo -2.29 0.22 1.86", "Mo -1.24 -2.12 -1.76", "Mo 1.19 -2.19 1.77", "Mo 2.83 2.47 -0.30", "Mo -3.10 2.54 0.21"]}, "in_the_perfect_crystal": {"nearest_atoms": "14 Mo at 2.71–3.11 Å", "ang_off_its_site": 0.0, "host_atoms_that_moved_over_0.3_bonds": 0, "Lowdin_charge_e": 0.21, "moment_added_to_the_cell_muB": 0.0, "atoms": ["Os 0.00 0.00 0.00", "Mo 0.00 0.00 2.71", "Mo 0.00 0.00 -2.71", "Mo -2.57 0.00 -0.91", "Mo 2.57 0.00 0.91", "Mo -1.28 -2.22 0.91", "Mo 1.28 -2.22 -0.91", "Mo 1.28 2.22 -0.91", "Mo -1.28 2.22 0.91", "Mo -1.27 -2.19 -1.79", "Mo 1.27 -2.19 1.79", "Mo 1.27 2.19 1.79", "Mo -1.27 2.19 -1.79", "Mo -2.54 0.00 1.79", "Mo 2.54 0.00 -1.79"]}}, "run_times": ["PBEsol relaxation of the host alone in the dipole's cell, with a search for lower electronic states, in our DFT code (609 atoms): 175 s on one H200.", "a search of a defect's sites and shapes, with the learned potential PET-MAD, 2 runs (216 to 609 atoms): 96 to 144 s each on 16 vCPUs (AMD EPYC).", "PBEsol relaxation of the defect in the dipole's cell, with a search for lower electronic states, in our DFT code, 6 runs (609 atoms): 166 to 183 s each on one H100.", "PBEsol single point of the host alone in the dipole's cell, on a finer mesh, in our DFT code (609 atoms): 94 s on one H100.", "PBEsol single point of the defect in the dipole's cell, on a finer mesh, in our DFT code, 2 runs (609 atoms): 145 to 146 s each on one H100.", "r²SCAN single point of the defect in the dipole's cell, with a search for lower electronic states, in our DFT code (609 atoms): 263 s on one H100.", "r²SCAN single point of the host alone in the dipole's cell, with a search for lower electronic states, in our DFT code (609 atoms): 256 s on one H100.", "RPBE single point of the defect in the dipole's cell, with a search for lower electronic states, in our DFT code (609 atoms): 148 s on one H100.", "RPBE single point of the host alone in the dipole's cell, with a search for lower electronic states, in our DFT code (609 atoms): 140 s on one H200.", "PBEsol relaxation of the host alone in the perfect supercell, with a search for lower electronic states, in our DFT code (216 atoms): 694 s on 16 vCPUs (AMD EPYC).", "PBEsol relaxation of the defect in the perfect supercell, with a search for lower electronic states, in our DFT code (216 atoms): 970 s on 16 vCPUs (Intel Xeon).", "PBEsol single point of the host alone in the perfect supercell, on a finer mesh, in our DFT code (216 atoms): 24 s on one H100.", "PBEsol single point of the defect in the perfect supercell, on a finer mesh, in our DFT code (216 atoms): 27 s on one H200.", "r²SCAN single point of the defect in the perfect supercell, with a search for lower electronic states, in our DFT code (216 atoms): 1,817 s on 16 vCPUs (Intel Xeon).", "r²SCAN single point of the host alone in the perfect supercell, with a search for lower electronic states, in our DFT code (216 atoms): 1,395 s on 16 vCPUs (AMD EPYC).", "RPBE single point of the defect in the perfect supercell, with a search for lower electronic states, in our DFT code (216 atoms): 1,187 s on 16 vCPUs (AMD EPYC).", "RPBE single point of the host alone in the perfect supercell, with a search for lower electronic states, in our DFT code (216 atoms): 748 s on 16 vCPUs (AMD EPYC)."]}